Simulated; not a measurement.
{"material": "F-43m AlSb(100) on I-42d CuPN₂(101)", "family": "junctions of semiconductors and insulators", "design": {"substrate": "CuPN2", "film": "AlSb", "fit": 1}, "method": "One abrupt interface between two stoichiometric slabs in vacuum, at 0 K, with the film strained to the substrate. Indices are on the axes of each space group's standard setting. Each crystal was relaxed beforehand in r²SCAN+rVV10 in VASP. The learned potential PET-MAD ranked its faces and endings, and with D3 chose the arrangement, and but for magnetic metals and some other magnets set the film's thinning and inner displacements and each slab's far face, which DFT holds as they are. r²SCAN+rVV10 in our DFT code (PAW, 480 eV, dipole correction) relaxed up to 6 Å on each side of the interface, and the same atoms of each slab alone, for up to three pairs of endings. The values are those of the pair with the highest work of separation less the cost of its two cuts, which is the potential's less what the bare slabs gain in DFT. Band edges are those of the unstrained bulk crystals in HSE06, plus any spin–orbit shift from r²SCAN in VASP, lined up by the atoms' potentials in each slab's middle, and followed to the interface along any field there.", "check_against_measurements": {"summary": "The valence offsets were compared with published measurements on 103 pairs, whatever face was measured, and the conduction offsets on 40, many of them derived from measured gaps. They were 0.91 and 0.93 eV off (root mean square). Half of the valence offsets were within 0.38 eV, but 19 missed by over 1 eV, and the worst by 3.9 eV. Sorted afterwards, those with a face that is said to be made neutral by a partly filled plane, or with a warning of a field, did no better than predicting no change, and those with a gap of over 6 eV were about 1.2 eV off. The work and the dipole are unchecked. About a fifth of the library was added after this comparison: most of its magnets, ordered alloys and semimetals, every crystal of over 24 atoms, and those with Pr, Nd or a noble gas.", "properties": {"valence offset": {"bar": "missed, with a mean error in a change of 0.92 eV, against a bar of 0.35 and 1.76 for predicting no change", "least_change_taken_as_resolved": "0.95 eV"}, "conduction offset": {"bar": "missed, with a mean error in a change of 0.70 eV, against a bar of 0.35 and 1.42 for predicting no change", "least_change_taken_as_resolved": "0.95 eV"}}}, "known_limit": "Our DFT code often warns that a k-mesh, which is shifted off Γ, lacks the crystal's symmetry. For 107 bulk crystals with that warning, the HSE06 gaps were within 0.1 eV of VASP's. Its effect on the slabs is untested.", "warnings": ["Nothing tests how far the two crystals would react in time, or whether this interface could be grown. Other faces, endings or oxygen contents can give very different values."], "caution": "Some of these results are doubtful; see the notes after them.", "substrate": {"formula": "CuPN2", "space_group": "I-42d", "lattice_lengths_A": [4.45, 4.45, 7.667], "face": "(101)", "cells_in_the_ending": 2, "outer_planes_before_relaxing": "Cu, N at 0.5 Å, Cu at 1.0 Å, P₂N₂ at 1.8 Å", "on_the_relaxed_bare_face": "each element's outermost atom lies at a depth of 0.0 Å for Cu, 0.2 Å for N and 1.5 Å for P", "hse06_gap_eV": 3.29, "r2scan_rvv10_gap_without_spin_orbit_coupling_eV": 2.12, "spin_orbit_coupling_included": true, "bare_ionisation_energy_eV": 6.32, "bare_electron_affinity_eV": 3.03}, "film": {"formula": "AlSb", "space_group": "F-43m", "lattice_lengths_A": [6.165, 6.165, 6.165], "face": "(100)", "cells_in_the_ending": 2, "outer_planes_before_relaxing": "Sb, Al₂ at 1.5 Å", "on_the_relaxed_bare_face": "each element's outermost atom lies at a depth of 0.0 Å for Sb and 2.0 Å for Al", "note": "The lattice lengths are the unstrained crystal's, and the bare levels the strained film's.", "hse06_gap_eV": 1.55, "r2scan_rvv10_gap_without_spin_orbit_coupling_eV": 1.45, "spin_orbit_coupling_included": true, "bare_ionisation_energy_eV": 5.7, "bare_electron_affinity_eV": 4.15}, "fit": "4 cells of AlSb(100) on 4 of CuPN₂(101), with [01-1] along [10-1], in 78.9 Å² and 224 atoms; the film is strained by +2.1% and +1.7% in the plane and −2.0% along its normal", "values": {"valence_offset_eV": 0.51, "conduction_offset_eV": -1.22, "work_of_separation_J_per_m2": 2.17, "shortest_distance_across_A": 1.86, "interface_dipole_eV": -0.11, "alignment": "straddling (type I), with the lower conduction edge in AlSb and the higher valence edge in AlSb"}, "standard_errors": {"work_of_separation_J_per_m2": 0.16, "valence_offset_eV": 0.22, "conduction_offset_eV": 0.22, "interface_dipole_eV": 0.07, "shortest_distance_across_A": 0.01}, "definitions": {"valence_offset_eV": "The film's valence edge less the substrate's.", "conduction_offset_eV": "The film's conduction edge less the substrate's.", "work_of_separation_J_per_m2": "The energy to part the interface into two relaxed slabs, with the film still strained.", "shortest_distance_across_A": "The shortest distance between an atom of the substrate and one of the film.", "interface_dipole_eV": "How far joining raises the film's levels against the substrate's, from where a common vacuum level puts them.", "standard_errors": "Rough allowances for tied endings, a field in a slab, charge in r²SCAN's bands or a semimetal's gap on the k-mesh. They aren't statistical, and leave out the method's own error."}, "search": ["the learned potential PET-MAD, with D3's dispersion, relaxed 32 placings of 2 pairs of endings, and has a work of separation of 2.03 J/m² for this one", "CuPN₂(101) is made neutral by a partly filled outer plane, and ends, before relaxing and in 2 cells of its face, in Cu, N at 0.5 Å, Cu at 1.0 Å, P₂N₂ at 1.8 Å", "AlSb(100) is made neutral by a partly filled outer plane, and ends, before relaxing and in 2 cells of its face, in Sb, Al₂ at 1.5 Å"], "other_endings": ["in the same DFT with AlSb ending in Al, Sb₂ at 1.5 Å, which ranks 0.01 J/m² behind: valence offset +0.94 eV, conduction offset −0.79 eV, dipole −0.24 eV and work of separation 1.85 J/m², with a bare ionisation energy of 5.14 eV for AlSb and Al–N nearest across (its joined cell's furthest atom, of Al, moved 1.62 Å; less sure, for next to no gap in the joined cell, states deep in a bare slab's gap, a rearranged joined cell, a rearranged bare slab and the start of a reaction or of mixing)", "another pair of endings ties with the first, in this ranking or in the potential's alone, so its values could have come first"], "bonding": "shortest distance across 1.86 Å (Al–N, the film's atom first); contacts within 1.17 times their covalent radii and 0.7 Å of both atoms' shortest: Al–N 5.1 per nm² at 1.86–2.02 Å, Al–Cu 5.1 per nm² at 2.39–2.54 Å, Sb–Cu 5.1 per nm² at 2.50–2.85 Å, Sb–P 1.3 per nm² at 2.56 Å, Al–P 1.3 per nm² at 2.62 Å", "structure": {"cell_A": [[0.0, 8.865, 0.0], [-8.9, 0.0, 0.0], [0.0, 0.0, 57.6]], "symbols": "Cu N Cu N N P P N N P P N N Cu Cu N N Cu Cu N N P P N N P P N N Cu Cu N N Cu Cu N N P P N N P P N N Cu Cu N N Cu Cu N N P P N N P P N N Cu Cu N N Cu Cu N N P P N N P P N N Cu N Cu Cu N Cu N N P P N N P P N N Cu Cu N N Cu Cu N N P P N N P P N N Cu Cu N N Cu Cu N N P P N N P P N N Cu Cu N N Cu Cu N N P P N N P P N N Cu Cu N N Cu Cu N N P P N N P P N N Cu N Cu Sb Al Al Sb Sb Al Al Sb Sb Al Al Sb Sb Al Al Sb Sb Al Al Sb Sb Al Al Sb Sb Al Al Sb Sb Al Al Sb Sb Al Al Sb Sb Al Al Sb Sb Al Al Sb Sb Al Al Sb Sb Al Al Sb Sb Al Al Sb Sb Al Al Sb Sb Al Al Sb", "substrate_atoms": 160, "positions_from_the_learned_potential_A": [[-4.44, 6.99, 6.82], [-2.9, 8.02, 6.93], [-4.23, 0.45, 7.64], [-1.14, 6.46, 8.27], [-3.33, 2.1, 8.24], [-2.24, 7.7, 8.34], [-4.48, 3.33, 8.24], [-3.7, 4.66, 8.93], [-1.44, 0.25, 8.88], [-4.44, 6.03, 9.34], [-2.21, 1.66, 9.32], [-3.32, 7.24, 9.59], [-1.09, 2.83, 9.58], [-4.44, 8.81, 10.28], [-2.22, 4.38, 10.22], [-0.77, 5.77, 10.81], [-2.98, 1.33, 10.79], [-2.23, 7.14, 11.27], [-4.47, 2.68, 11.26], [-1.11, 8.71, 12.07], [-3.34, 4.27, 12.07], [-2.23, 1.05, 12.21], [-4.45, 5.48, 12.22], [-3.71, 6.87, 12.71], [-1.49, 2.43, 12.71], [-4.45, 8.25, 13.19], [-2.22, 3.82, 13.19], [-3.34, 0.59, 13.35], [-1.11, 5.02, 13.35], [-4.45, 2.16, 14.16], [-2.22, 6.6, 14.16], [-0.74, 7.98, 14.64], [-2.96, 3.55, 14.64], [-2.22, 0.51, 15.12], [-4.45, 4.94, 15.12], [-1.11, 2.08, 15.92], [-3.34, 6.51, 15.92], [-2.22, 3.28, 16.08], [-4.45, 7.71, 16.08], [-3.71, 0.24, 16.56], [-1.49, 4.67, 16.56], [-4.45, 1.62, 17.04], [-2.22, 6.06, 17.04], [-3.34, 2.82, 17.2], [-1.11, 7.25, 17.2], [-4.45, 4.4, 18.0], [-2.22, 8.83, 18.0], [-0.74, 1.35, 18.49], [-2.96, 5.78, 18.49], [-2.22, 2.74, 18.97], [-4.45, 7.17, 18.97], [-1.11, 4.32, 19.77], [-3.34, 8.75, 19.77], [-2.22, 5.51, 19.93], [-4.45, 1.08, 19.93], [-3.71, 2.47, 20.41], [-1.49, 6.9, 20.41], [-4.46, 3.86, 20.9], [-2.22, 8.29, 20.89], [-3.33, 5.05, 21.06], [-1.11, 0.62, 21.05], [-4.41, 6.62, 21.79], [-2.22, 2.21, 21.83], [-0.77, 3.58, 22.36], [-2.97, 7.99, 22.32], [-2.26, 4.94, 22.91], [-4.38, 0.57, 22.76], [-1.11, 6.49, 23.62], [-3.32, 2.14, 23.53], [-2.17, 7.74, 23.76], [-4.47, 3.3, 23.8], [-3.75, 4.67, 24.3], [-1.48, 0.25, 24.23], [-4.51, 6.04, 24.72], [-2.33, 1.57, 24.79], [-3.36, 7.33, 24.9], [-1.16, 2.8, 24.98], [-0.75, 3.98, 26.63], [-0.53, 6.0, 26.26], [-2.3, 6.87, 26.64], [-8.89, 6.99, 6.82], [-7.35, 8.02, 6.93], [-8.68, 0.45, 7.64], [-5.59, 6.46, 8.27], [-7.78, 2.1, 8.24], [-6.69, 7.7, 8.34], [-0.03, 3.33, 8.24], [-8.15, 4.66, 8.93], [-5.89, 0.25, 8.88], [-8.89, 6.03, 9.34], [-6.66, 1.66, 9.32], [-7.77, 7.24, 9.59], [-5.54, 2.83, 9.58], [-8.89, 8.81, 10.28], [-6.67, 4.38, 10.22], [-5.22, 5.77, 10.81], [-7.43, 1.33, 10.79], [-6.68, 7.14, 11.27], [-0.02, 2.68, 11.26], [-5.56, 8.71, 12.07], [-7.79, 4.27, 12.07], [-6.68, 1.05, 12.21], [-0.0, 5.48, 12.22], [-8.16, 6.87, 12.71], [-5.94, 2.43, 12.71], [-8.9, 8.25, 13.19], [-6.68, 3.82, 13.19], [-7.79, 0.59, 13.35], [-5.56, 5.02, 13.35], [-8.9, 2.16, 14.16], [-6.68, 6.6, 14.16], [-5.19, 7.98, 14.64], [-7.41, 3.55, 14.64], [-6.68, 0.51, 15.12], [-8.9, 4.94, 15.12], [-5.56, 2.08, 15.92], [-7.79, 6.51, 15.92], [-6.68, 3.28, 16.08], [-8.9, 7.71, 16.08], [-8.16, 0.24, 16.56], [-5.94, 4.67, 16.56], [-8.9, 1.62, 17.04], [-6.68, 6.06, 17.04], [-7.79, 2.82, 17.2], [-5.56, 7.25, 17.2], [-8.9, 4.4, 18.0], [-6.68, 8.83, 18.0], [-5.19, 1.35, 18.49], [-7.41, 5.78, 18.49], [-6.68, 2.74, 18.97], [-8.9, 7.17, 18.97], [-5.56, 4.32, 19.77], [-7.79, 8.75, 19.77], [-6.68, 5.51, 19.93], [-8.9, 1.08, 19.93], [-8.16, 2.47, 20.41], [-5.94, 6.9, 20.41], [-0.01, 3.85, 20.92], [-6.67, 8.3, 20.87], [-7.79, 5.06, 21.06], [-5.56, 0.63, 21.05], [-0.01, 6.63, 21.87], [-6.68, 2.22, 21.84], [-5.22, 3.59, 22.33], [-7.41, 8.04, 22.3], [-6.71, 4.93, 22.86], [-0.03, 0.49, 22.87], [-5.51, 6.52, 23.49], [-7.82, 2.07, 23.55], [-6.64, 7.69, 23.71], [-0.06, 3.26, 23.85], [-8.15, 4.64, 24.31], [-5.81, 0.22, 24.18], [-8.83, 6.1, 24.76], [-6.7, 1.6, 24.67], [-7.72, 7.26, 24.78], [-5.59, 2.79, 24.88], [-6.66, 4.35, 25.91], [-5.3, 5.97, 26.12], [-5.98, 7.72, 26.89], [-3.84, 0.5, 50.78], [-5.42, 0.61, 48.78], [-6.73, 5.05, 48.78], [-6.06, 2.83, 47.43], [-1.62, 2.83, 47.43], [-8.29, 2.79, 45.91], [-3.84, 2.83, 45.9], [-3.84, 0.6, 44.4], [-3.84, 5.03, 44.4], [-6.07, 0.6, 42.89], [-6.07, 5.03, 42.89], [-6.07, 2.81, 41.38], [-1.62, 2.81, 41.38], [-8.29, 2.81, 39.87], [-3.84, 2.81, 39.87], [-3.84, 0.6, 38.36], [-3.84, 5.03, 38.36], [-6.07, 0.6, 36.85], [-6.07, 5.03, 36.85], [-6.07, 2.81, 35.34], [-1.62, 2.81, 35.34], [-8.29, 2.81, 33.83], [-3.84, 2.81, 33.83], [-3.84, 0.6, 32.32], [-3.84, 5.03, 32.32], [-6.06, 0.32, 30.84], [-6.07, 4.93, 30.97], [-5.87, 2.69, 29.66], [-1.34, 3.0, 29.19], [-7.67, 3.28, 27.83], [-4.31, 0.09, 25.58], [-3.78, 3.22, 27.73], [-8.29, 4.93, 50.78], [-0.97, 5.05, 48.78], [-2.28, 0.61, 48.78], [-1.61, 7.26, 47.43], [-6.07, 7.26, 47.43], [-3.84, 7.23, 45.91], [-8.29, 7.27, 45.9], [-8.29, 5.03, 44.4], [-8.29, 0.6, 44.4], [-1.62, 5.03, 42.89], [-1.62, 0.6, 42.89], [-1.62, 7.25, 41.38], [-6.07, 7.25, 41.38], [-3.84, 7.25, 39.87], [-8.29, 7.25, 39.87], [-8.29, 5.03, 38.36], [-8.29, 0.6, 38.36], [-1.62, 5.03, 36.85], [-1.62, 0.6, 36.85], [-1.62, 7.25, 35.34], [-6.07, 7.25, 35.34], [-3.84, 7.25, 33.83], [-8.29, 7.25, 33.83], [-8.29, 5.03, 32.32], [-8.29, 0.6, 32.32], [-1.62, 5.14, 30.77], [-1.63, 0.67, 30.69], [-1.91, 7.31, 29.14], [-6.36, 6.94, 29.31], [-4.35, 5.88, 27.77], [-8.65, 7.15, 27.53], [-7.57, 0.78, 26.92]], "relaxed_positions_A": [[-4.44, 6.99, 6.82], [-2.9, 8.02, 6.93], [-4.23, 0.45, 7.64], [-1.14, 6.46, 8.27], [-3.33, 2.1, 8.24], [-2.24, 7.7, 8.34], [-4.48, 3.33, 8.24], [-3.7, 4.66, 8.93], [-1.44, 0.25, 8.88], [-4.44, 6.03, 9.34], [-2.21, 1.66, 9.32], [-3.32, 7.24, 9.59], [-1.09, 2.83, 9.58], [-4.44, 8.81, 10.28], [-2.22, 4.38, 10.22], [-0.77, 5.77, 10.81], [-2.98, 1.33, 10.79], [-2.23, 7.14, 11.27], [-4.47, 2.68, 11.26], [-1.11, 8.71, 12.07], [-3.34, 4.27, 12.07], [-2.23, 1.05, 12.21], [-4.45, 5.48, 12.22], [-3.71, 6.87, 12.71], [-1.49, 2.43, 12.71], [-4.45, 8.25, 13.19], [-2.22, 3.82, 13.19], [-3.34, 0.59, 13.35], [-1.11, 5.02, 13.35], [-4.45, 2.16, 14.16], [-2.22, 6.6, 14.16], [-0.74, 7.98, 14.64], [-2.96, 3.55, 14.64], [-2.22, 0.51, 15.12], [-4.45, 4.94, 15.12], [-1.11, 2.08, 15.92], [-3.34, 6.51, 15.92], [-2.22, 3.28, 16.08], [-4.45, 7.71, 16.08], [-3.71, 0.24, 16.56], [-1.49, 4.67, 16.56], [-4.45, 1.62, 17.04], [-2.22, 6.06, 17.04], [-3.34, 2.82, 17.2], [-1.11, 7.25, 17.2], [-4.45, 4.4, 18.0], [-2.22, 8.83, 18.0], [-0.74, 1.35, 18.49], [-2.96, 5.78, 18.49], [-2.22, 2.74, 18.97], [-4.45, 7.17, 18.97], [-1.11, 4.32, 19.77], [-3.34, 8.75, 19.77], [-2.22, 5.51, 19.93], [-4.45, 1.08, 19.93], [-3.71, 2.47, 20.41], [-1.49, 6.9, 20.41], [-4.46, 3.86, 20.91], [-2.22, 8.29, 20.89], [-3.33, 5.05, 21.06], [-1.11, 0.62, 21.05], [-4.41, 6.62, 21.82], [-2.21, 2.21, 21.83], [-0.76, 3.58, 22.37], [-2.96, 8.0, 22.34], [-2.26, 4.96, 22.88], [-4.39, 0.57, 22.78], [-1.12, 6.5, 23.64], [-3.32, 2.16, 23.54], [-2.16, 7.75, 23.76], [-4.46, 3.32, 23.8], [-3.74, 4.69, 24.32], [-1.47, 0.26, 24.24], [-4.49, 6.06, 24.74], [-2.31, 1.58, 24.77], [-3.35, 7.35, 24.92], [-1.16, 2.8, 25.0], [-0.83, 4.02, 26.67], [-0.56, 6.03, 26.29], [-2.33, 6.9, 26.68], [-8.89, 6.99, 6.82], [-7.35, 8.02, 6.93], [-8.68, 0.45, 7.64], [-5.59, 6.46, 8.27], [-7.78, 2.1, 8.24], [-6.69, 7.7, 8.34], [-0.03, 3.33, 8.24], [-8.15, 4.66, 8.93], [-5.89, 0.25, 8.88], [-8.89, 6.03, 9.34], [-6.66, 1.66, 9.32], [-7.77, 7.24, 9.59], [-5.54, 2.83, 9.58], [-8.89, 8.81, 10.28], [-6.67, 4.38, 10.22], [-5.22, 5.77, 10.81], [-7.43, 1.33, 10.79], [-6.68, 7.14, 11.27], [-0.02, 2.68, 11.26], [-5.56, 8.71, 12.07], [-7.79, 4.27, 12.07], [-6.68, 1.05, 12.21], [-0.0, 5.48, 12.22], [-8.16, 6.87, 12.71], [-5.94, 2.43, 12.71], [-8.9, 8.25, 13.19], [-6.68, 3.82, 13.19], [-7.79, 0.59, 13.35], [-5.56, 5.02, 13.35], [-8.9, 2.16, 14.16], [-6.68, 6.6, 14.16], [-5.19, 7.98, 14.64], [-7.41, 3.55, 14.64], [-6.68, 0.51, 15.12], [-8.9, 4.94, 15.12], [-5.56, 2.08, 15.92], [-7.79, 6.51, 15.92], [-6.68, 3.28, 16.08], [-8.9, 7.71, 16.08], [-8.16, 0.24, 16.56], [-5.94, 4.67, 16.56], [-8.9, 1.62, 17.04], [-6.68, 6.06, 17.04], [-7.79, 2.82, 17.2], [-5.56, 7.25, 17.2], [-8.9, 4.4, 18.0], [-6.68, 8.83, 18.0], [-5.19, 1.35, 18.49], [-7.41, 5.78, 18.49], [-6.68, 2.74, 18.97], [-8.9, 7.17, 18.97], [-5.56, 4.32, 19.77], [-7.79, 8.75, 19.77], [-6.68, 5.51, 19.93], [-8.9, 1.08, 19.93], [-8.16, 2.47, 20.41], [-5.94, 6.9, 20.41], [-0.01, 3.85, 20.92], [-6.67, 8.29, 20.88], [-7.79, 5.06, 21.06], [-5.56, 0.63, 21.05], [-0.01, 6.62, 21.87], [-6.69, 2.23, 21.85], [-5.21, 3.59, 22.34], [-7.41, 8.03, 22.31], [-6.73, 4.92, 22.87], [-0.02, 0.5, 22.85], [-5.52, 6.53, 23.53], [-7.82, 2.09, 23.59], [-6.66, 7.69, 23.72], [-0.06, 3.28, 23.86], [-8.17, 4.65, 24.33], [-5.84, 0.24, 24.19], [-8.85, 6.12, 24.77], [-6.7, 1.63, 24.69], [-7.72, 7.26, 24.82], [-5.57, 2.79, 24.91], [-6.57, 4.37, 26.0], [-5.23, 5.99, 26.17], [-5.94, 7.7, 26.9], [-3.85, 0.46, 50.88], [-5.43, 0.57, 48.88], [-6.74, 5.01, 48.87], [-6.07, 2.79, 47.53], [-1.63, 2.79, 47.53], [-8.3, 2.75, 46.01], [-3.85, 2.79, 46.0], [-3.85, 0.56, 44.5], [-3.85, 4.99, 44.5], [-6.08, 0.56, 42.99], [-6.08, 4.99, 42.99], [-6.08, 2.77, 41.48], [-1.63, 2.77, 41.48], [-8.3, 2.77, 39.97], [-3.85, 2.77, 39.97], [-3.85, 0.56, 38.46], [-3.85, 4.99, 38.46], [-6.08, 0.56, 36.95], [-6.08, 4.99, 36.95], [-6.08, 2.77, 35.44], [-1.63, 2.77, 35.44], [-8.3, 2.77, 33.92], [-3.85, 2.77, 33.92], [-3.85, 0.56, 32.41], [-3.85, 4.99, 32.41], [-6.06, 0.32, 30.93], [-6.08, 4.92, 31.04], [-5.96, 2.67, 29.73], [-1.37, 2.94, 29.24], [-7.7, 3.31, 27.82], [-4.33, 0.11, 25.53], [-3.87, 3.15, 27.82], [-8.3, 4.89, 50.88], [-0.98, 5.01, 48.88], [-2.29, 0.57, 48.87], [-1.62, 7.22, 47.53], [-6.08, 7.22, 47.53], [-3.85, 7.18, 46.01], [-8.3, 7.22, 46.0], [-8.3, 4.99, 44.5], [-8.3, 0.56, 44.5], [-1.63, 4.99, 42.99], [-1.63, 0.56, 42.99], [-1.63, 7.21, 41.48], [-6.08, 7.21, 41.48], [-3.85, 7.21, 39.97], [-8.3, 7.21, 39.97], [-8.3, 4.99, 38.46], [-8.3, 0.56, 38.46], [-1.63, 4.99, 36.95], [-1.63, 0.56, 36.95], [-1.63, 7.21, 35.44], [-6.08, 7.21, 35.44], [-3.85, 7.21, 33.92], [-8.3, 7.21, 33.92], [-8.3, 4.99, 32.41], [-8.3, 0.56, 32.41], [-1.63, 5.07, 30.84], [-1.65, 0.63, 30.76], [-1.84, 7.25, 29.2], [-6.32, 6.95, 29.38], [-4.33, 5.82, 27.81], [-8.59, 7.08, 27.55], [-7.52, 0.77, 26.96]], "largest_force_eV_per_A": 0.024}, "notes_on_the_results": {"warnings": ["The slab of CuPN₂ carries a field, by which its levels are put 0.13 eV lower at the interface than in its middle. The values are less sure for that.", "Alone, the slab of CuPN₂ has states deep in its gap, as a face that isn't fully reconstructed does. Its bare levels, the dipole and the work may therefore be far from a real surface's, and so may the line-up where the crystals hardly bond.", "Alone, the slab of AlSb has states deep in its gap, as a face that isn't fully reconstructed does. Its bare levels, the dipole and the work may therefore be far from a real surface's, and so may the line-up where the crystals hardly bond.", "The joined cell has next to no gap in r²SCAN, so the offsets depend on how the states there are filled.", "The joined cell has rearranged, moving an atom of Cu in CuPN₂ by 1.7 Å and an atom of Al in AlSb by 3.6 Å, and another search could end elsewhere.", "The crystals have begun to react or mix, and the values include that. These atoms have lost at least half of their shortest bonds to their own crystal, and are bonded to the other: 1 Cu of CuPN₂ (from N to Al) and 1 Al of AlSb (from Sb to N)."]}, "run_times": ["structure search with the learned potential PET-MAD and D3 (224 atoms): 678 s on 16 vCPUs (AMD EPYC).", "r²SCAN+rVV10 potentials and edges of a bulk crystal in our DFT code, 2 runs (2 to 8 atoms): 6 to 8 s each on 16 vCPUs (AMD EPYC).", "HSE06 band edges of a bulk crystal in our DFT code, 2 runs (2 to 8 atoms): 8 to 15 s each on 16 vCPUs (AMD EPYC).", "r²SCAN+rVV10 relaxation of a slab in our DFT code, 5 runs (64 to 224 atoms): 64 to 1,672 s each on 16 vCPUs (AMD EPYC, Intel Xeon).", "r²SCAN+rVV10 single point of a slab in our DFT code, 2 runs (224 atoms): 320 to 461 s each on 60 vCPUs (Intel Xeon).", "r²SCAN+rVV10 single point of a slab in our DFT code, 3 runs (64 to 160 atoms): 62 to 447 s each on 16 vCPUs (Intel Xeon)."]}